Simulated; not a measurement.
{"formula": "Fr3Sb", "space_group": "P6_3/mmc", "property": "band gap", "method": {"name": "HSE06, without phonons or spin–orbit coupling, but for the values that name the coupling", "program": "dft", "known_error": "In our tests on 27 semiconductors to which it gave under 1 eV, HSE06 missed the measured gap by 0.2 eV on average."}, "notes": ["The change that spin–orbit coupling makes to the gap is from HSE06 made self-consistent with it.", "The remaining notes are on the crystal's structure and ground state.", "Nearly all the compounds of Fr from which the hull is built are copies of like elements' compounds, so a missing competing phase is likelier than usual."], "caution": "Some of these results are doubtful; see the notes after them.", "structure": {"cell": {"a": 6.667, "c": 11.856}, "sites": [["Fr", "2b", 0, 0, 0.25], ["Fr", "4f", "1/3", "2/3", 0.5824], ["Sb", "2c", "1/3", "2/3", 0.25]], "relaxed_in": "r²SCAN+rVV10", "starting_structure": "a guess, made by putting other elements into another crystal's structure, with its cell estimated from like compounds, by learned potentials and a fit to DFT's volumes"}, "values": {"band_gap_eV": 0.07, "gap_type": "indirect", "valence_top_at": "M", "conduction_bottom_at": "Γ", "least_direct_gap_eV": 0.3, "least_direct_gap_at": "Γ", "band_gap_with_spin_orbit_eV": 0.07, "least_direct_gap_with_spin_orbit_eV": 0.15}, "ground_state": {"method": "r²SCAN+rVV10", "program": "dft", "energy_above_hull_meV_per_atom": 12, "band_gap_eV": 0.0, "band_gap_with_spin_orbit_eV": 0.0, "magnetic_order": "none"}, "notes_on_the_results": {"notes": ["In so narrow a gap the coupling may have inverted the bands, which this calculation doesn't check.", "The remaining notes are on the crystal's structure and ground state.", "The crystal lies 12 meV per atom above another structure of this formula, one built by analogy with a form of Cs₃Sb, in space group Fm-3m.", "The ground state's bands, in r²SCAN+rVV10, touch or overlap only slightly, and that functional can close a real gap.", "Spin–orbit coupling takes the ground state's density of states at the Fermi level from 0.07 to 0.23 per eV per atom."]}, "run_times": {"this_property": ["HSE06 single point with band energies, 4 runs (8 atoms): from 22 s (18 k-points, bands at 2 k-points) to 36 s (32 k-points, bands at 3 k-points) on 32 vCPUs (Intel Xeon), summing to 1.9 min.", "HSE06+SOC single point (8 atoms, 32 k-points): 16 min on 32 vCPUs (Intel Xeon).", "HSE06+SOC single point with band energies, 2 runs (8 atoms, 32 k-points, bands at 3 k-points): 1.8 to 2.1 h each on 16 vCPUs (Intel Xeon).", "Together these used 72 vCPU-hours."]}}